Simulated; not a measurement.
{"series": "Adsorption of water and the alcohols, ROH, on 4H-SiC(000-1), with one H on each top C atom", "what_changes": "the group R", "about": "These values are gathered from the members' own records, and the series may have further members that aren't given here. A pair of members is compared in the methods that have both. The methods disagree on it if two put it in opposite orders, each by more than any stated margin, and it's otherwise too close to tell if one is within that margin. Signs are counted likewise. A percentage is null where the mean size is within the margin. Agreement between methods doesn't show that they're right.", "quantities": [{"quantity": "adsorption energy, in eV", "methods_and_checks": ["Plane-wave PAW DFT, with one adsorbate in a periodic slab's cell. A learned potential proposed the poses, r²SCAN+rVV10 relaxed the best, and the other functionals took its lowest structure, which they relaxed again on metals and left as it was elsewhere, so another form may be lower in them. Each value is for the lowest structure found in which the adsorbate stays whole, counted from the clean slab and the free adsorbate, and is negative for binding. A member that reacted in every start, or in effect in its lowest structure, is missing. Reactions weren't searched for and no barrier was calculated, so a member with no remark on a lower product may be only metastable too. Members can also differ in their cell, as each one's coverage shows, and unlike surfaces in their slab's thickness and in how fully they're ended."], "members": [{"member": "H2O", "note": "1.0 per nm²; no bond to the surface; its class is unchecked against measurements", "r²SCAN+rVV10": -0.16, "rev-vdW-DF2": -0.13, "RPBE-D3": -0.17, "HSE06-D3": -0.16, "ωB97M-V": -0.15}, {"member": "MeOH", "note": "1.0 per nm²; no bond to the surface; its class is unchecked against measurements", "r²SCAN+rVV10": -0.25, "rev-vdW-DF2": -0.21, "RPBE-D3": -0.28, "HSE06-D3": -0.27, "ωB97M-V": -0.26}, {"member": "EtOH", "note": "1.0 per nm²; no bond to the surface; its class is unchecked against measurements", "r²SCAN+rVV10": -0.28, "rev-vdW-DF2": -0.26, "RPBE-D3": -0.33, "HSE06-D3": -0.32, "ωB97M-V": -0.31}], "agreement": {"margin": 0.05, "all methods": {"on_each_member's_sign": {"agree": 3, "disagree": 0}, "on_each_pair's_order": {"agree": 2, "disagree": 0, "too_close_to_tell": 1}}, "rev-vdW-DF2 against r²SCAN+rVV10": {"on_each_member's_sign": {"agree": 3, "disagree": 0}, "on_each_pair's_order": {"agree": 2, "disagree": 0, "too_close_to_tell": 1}, "mean_difference": 0.03, "mean_absolute_difference_as_percent_of_the_mean_size": 13.0, "mean_absolute_difference_in_changes_between_members_as_percent_of_their_mean_size": 16.7}, "RPBE-D3 against r²SCAN+rVV10": {"on_each_member's_sign": {"agree": 3, "disagree": 0}, "on_each_pair's_order": {"agree": 2, "disagree": 0, "too_close_to_tell": 1}, "mean_difference": -0.03, "mean_absolute_difference_as_percent_of_the_mean_size": 13.0, "mean_absolute_difference_in_changes_between_members_as_percent_of_their_mean_size": 33.3}, "HSE06-D3 against r²SCAN+rVV10": {"on_each_member's_sign": {"agree": 3, "disagree": 0}, "on_each_pair's_order": {"agree": 2, "disagree": 0, "too_close_to_tell": 1}, "mean_difference": -0.02, "mean_absolute_difference_as_percent_of_the_mean_size": 8.7, "mean_absolute_difference_in_changes_between_members_as_percent_of_their_mean_size": 33.3}, "ωB97M-V against r²SCAN+rVV10": {"on_each_member's_sign": {"agree": 3, "disagree": 0}, "on_each_pair's_order": {"agree": 2, "disagree": 0, "too_close_to_tell": 1}, "mean_difference": -0.01, "mean_absolute_difference_as_percent_of_the_mean_size": 7.2, "mean_absolute_difference_in_changes_between_members_as_percent_of_their_mean_size": 33.3}}}]}